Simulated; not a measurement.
{"material": "Fd-3m YPt₂(110) on Fd-3m Gd₂Sn₂O₇(110)", "family": "metals on semiconductors and insulators", "design": {"substrate": "Gd2Sn2O7", "film": "YPt2", "fit": 1}, "method": "One abrupt interface between two stoichiometric slabs in vacuum, at 0 K, with the film strained to the substrate. Indices are on the axes of each space group's standard setting. Each crystal was relaxed beforehand in r²SCAN+rVV10 in VASP. The learned potential PET-MAD ranked its faces and endings, and with D3 chose the arrangement, and but for magnetic metals and some other magnets set the film's thinning and inner displacements and each slab's far face, which DFT holds as they are. r²SCAN+rVV10 in our DFT code (PAW, 480 eV, dipole correction) relaxed up to 6 Å on each side of the interface, and the same atoms of each slab alone, for up to three pairs of endings. The values are those of the pair with the highest work of separation less the cost of its two cuts, which is the potential's less what the bare slabs gain in DFT. Band edges are those of the unstrained bulk crystals in HSE06, plus any spin–orbit shift from r²SCAN in VASP, lined up by the atoms' potentials in each slab's middle, and followed to the interface along any field there.", "check_against_measurements": {"summary": "The barriers were compared with published measurements on 249 pairs, whatever face was measured and with a pair's two barriers related by its measured gap, and were 0.45 eV off for electrons and 0.53 for holes (root mean square), with the largest misses on wide gaps. Their differences between two substrates under one metal beat predicting none, though for electrons only narrowly without the gaps of over 5 eV, but those between two metals on one substrate didn't: they were 0.44 eV off against 0.38, though 70% of those measured at 0.2 eV or more had the right sign. The works were compared with those of 62 pairs, mostly from liquid drops on ceramics or glass and then raised by 28% (the median by which the solid metals' calculated surface energies exceed their liquids' measured surface tensions), and were 0.76 J/m² too high on average, most of all on nitrides, SiC and diamond, and their differences were worse than predicting none (1.04 against 0.54 J/m²). The dipole is unchecked. Where two metals' barriers were calculated to differ by 0.65 eV or more, the measured difference was typically a third of that, so a ranking of metals is the calculation's, and may not hold in real contacts. The 25 electron barriers that were calculated at 0.6 eV or less, with 1.5 eV or more for holes, were 0.5 eV too low on average. About a fifth of the library was added after this comparison: most of its magnets, ordered alloys and semimetals, every crystal of over 24 atoms, and those with Pr, Nd or a noble gas. Eleven electron barriers with those metals, seven of them Cr's, were then 0.77 eV off, or 0.43 without Cr on BN, which was 2.2 eV too low. Three more were stopped unfinished.", "properties": {"electron barrier": {"bar": "missed, with an error in a change of substrate of 0.63 eV, against a bar of 0.40 and 1.31 for predicting no change", "least_change_taken_as_resolved": "0.65 eV"}, "hole barrier": {"bar": "missed, with an error in a change of substrate of 0.80 eV, against a bar of 0.40 and 1.71 for predicting no change", "least_change_taken_as_resolved": "0.8 eV"}}, "failed": {"a barrier's change between two metals on one substrate": "an error of 0.44 eV, against a bar of 0.40 and 0.38 for predicting no change", "work of separation": "an error in a change of 1.04 J/m², against a bar of 0.45 and 0.54 for predicting no change"}}, "known_limit": "Against measurements of liquid metals on crystals with a gap, this method's works of separation did worse than predicting no change. They are those of ideal, clean faces, and can be many times the measured ones, above all on diamond, SiC and nitrides. Where our DFT code holds a lanthanide's 4f shell in the core, it uses pslibrary's PAW files with an added f projector. That projector was set by agreement with VASP, so a repeat in VASP isn't wholly independent.", "warnings": ["The 4f electrons of Gd are held in the core, as for a trivalent atom, by pslibrary's PAW files with an added f projector that was set by agreement with VASP.", "Nothing tests how far the two crystals would react in time, or whether this interface could be grown. Other faces, endings or oxygen contents can give very different values."], "caution": "Some of these results are doubtful; see the notes after them.", "substrate": {"formula": "Gd2Sn2O7", "space_group": "Fd-3m", "lattice_lengths_A": [10.43, 10.43, 10.43], "face": "(110)", "cells_in_the_ending": 1, "outer_planes_before_relaxing": "GdSnO₂, O₂ at 0.6 Å, Gd₂Sn₂O₆ at 2.1 Å (the cut goes through a plane of Gd₂Sn₂O₄, and leaves it partly filled, with GdSnO₂)", "on_the_relaxed_bare_face": "each element's outermost atom lies at a depth of 0.0 Å for O, 0.3 Å for Sn and 0.3 Å for Gd", "hse06_gap_eV": 4.56, "r2scan_rvv10_gap_without_spin_orbit_coupling_eV": 3.6, "spin_orbit_coupling_included": true, "bare_ionisation_energy_eV": 7.09, "bare_electron_affinity_eV": 2.53}, "film": {"formula": "YPt2", "space_group": "Fd-3m", "lattice_lengths_A": [7.633, 7.633, 7.633], "face": "(110)", "cells_in_the_ending": 1, "outer_planes_before_relaxing": "Y₂Pt₂, Pt₂ at 1.3 Å, Y₂Pt₂ at 2.7 Å", "on_the_relaxed_bare_face": "each element's outermost atom lies at a depth of 0.0 Å for Y and 0.4 Å for Pt", "note": "The lattice lengths are the unstrained crystal's, and the bare levels the strained film's.", "bare_work_function_eV": 3.13}, "fit": "2 cells of YPt₂(110) on 1 of Gd₂Sn₂O₇(110), with [001] along [1-10], in 76.9 Å² and 170 atoms; the film is strained by −3.4% and −3.4% in the plane and +3.3% along its normal", "values": {"electron_barrier_eV": 0.9, "hole_barrier_eV": 3.65, "work_of_separation_J_per_m2": 2.54, "shortest_distance_across_A": 2.13, "interface_dipole_eV": -0.31}, "standard_errors": {}, "definitions": {"electron_barrier_eV": "The substrate's conduction edge less the Fermi level.", "hole_barrier_eV": "The Fermi level less the substrate's valence edge.", "work_of_separation_J_per_m2": "The energy to part the interface into two relaxed slabs, with the film still strained.", "shortest_distance_across_A": "The shortest distance between an atom of the substrate and one of the film.", "interface_dipole_eV": "How far joining raises the film's levels against the substrate's, from where a common vacuum level puts them."}, "search": ["the learned potential PET-MAD, with D3's dispersion, relaxed 30 placings of 3 pairs of endings, and has a work of separation of 2.75 J/m² for this one", "Gd₂Sn₂O₇ ends, before relaxing and in one cell of its face, in GdSnO₂, O₂ at 0.6 Å, Gd₂Sn₂O₆ at 2.1 Å (the cut goes through a plane of Gd₂Sn₂O₄, and leaves it partly filled, with GdSnO₂)", "YPt₂ ends, before relaxing and in one cell of its face, in Y₂Pt₂, Pt₂ at 1.3 Å, Y₂Pt₂ at 2.7 Å", "the potential has no spin, and was given Y in place of Gd"], "other_endings": ["in the same DFT with YPt₂ ending in Pt, Y₂Pt₂ at 1.3 Å, Pt₂ at 2.7 Å (the cut goes through a plane of Pt₂, and leaves it partly filled, with Pt), which ranks 0.91 J/m² behind: electron barrier 1.18 eV, hole barrier 3.37 eV, dipole +0.38 eV and work of separation 1.54 J/m², with a bare work function of 4.10 eV for YPt₂ and Y–O nearest across (its joined cell's furthest atom, of Y, moved 1.16 Å; less sure, for a slab that may have changed form)", "in the same DFT with YPt₂ ending in Pt₂, Y₂Pt₂ at 1.3 Å, Pt₂ at 2.7 Å, which ranks 1.29 J/m² behind: electron barrier 1.03 eV, hole barrier 3.52 eV, dipole +1.04 eV and work of separation 1.27 J/m², with a bare work function of 4.61 eV for YPt₂ and Pt–O nearest across (its joined cell's furthest atom, of Y, moved 1.04 Å; less sure, for an unsettled relaxation)"], "bonding": "shortest distance across 2.13 Å (Y–O, the film's atom first); contacts within 1.17 times their covalent radii and 0.7 Å of both atoms' shortest: Y–O 15.6 per nm² at 2.13–2.54 Å, Pt–O 1.3 per nm² at 2.27 Å, Pt–Sn 2.6 per nm² at 2.61–2.82 Å, Pt–Gd 2.6 per nm² at 2.81–3.49 Å", "structure": {"cell_A": [[7.375, 0.0, 0.0], [0.0, 10.43, 0.0], [0.0, 0.0, 46.08]], "symbols": "O O Gd Sn O O Gd Gd Sn Sn O O O O O O O O O O Gd Gd Sn Sn O O O O Gd Gd Sn Sn O O O O O O O O O O Gd Gd Sn Sn O O O O Gd Gd Sn Sn O O O O O O O O O O Gd Gd Sn Sn O O O O Gd Gd Sn Sn O O O O O O O O O O Gd Gd Sn Sn O O O O Gd Gd Sn Sn O O O O O O O O Gd Sn O O Pt Pt Y Y Pt Pt Pt Pt Y Y Pt Pt Pt Pt Y Y Pt Pt Pt Pt Y Y Pt Pt Pt Pt Y Y Pt Pt Pt Pt Y Y Pt Pt Pt Pt Y Y Pt Pt Pt Pt Y Y Pt Pt Pt Pt Y Y Pt Pt Pt Pt Y Y Pt Pt", "substrate_atoms": 110, "positions_from_the_learned_potential_A": [[5.66, 2.61, 6.67], [1.72, 2.61, 6.67], [3.69, 3.91, 6.98], [7.37, 3.71, 6.93], [1.5, 5.18, 7.1], [5.88, 5.18, 7.1], [1.85, 1.31, 8.7], [5.52, 1.32, 8.7], [1.76, 6.42, 8.67], [5.62, 6.42, 8.67], [3.69, 2.79, 8.75], [7.37, 0.16, 8.79], [7.37, 7.39, 8.63], [3.69, 5.89, 8.33], [7.37, 2.98, 8.78], [3.69, 10.33, 8.62], [1.62, 5.19, 10.26], [2.15, 7.84, 10.08], [5.23, 7.84, 10.08], [5.76, 5.19, 10.26], [7.37, 9.18, 10.4], [3.69, 3.81, 10.65], [0.0, 3.9, 10.54], [3.69, 9.18, 10.36], [5.79, 2.62, 10.82], [5.26, 10.4, 10.82], [2.11, 10.4, 10.82], [1.59, 2.62, 10.82], [5.53, 6.52, 12.34], [1.84, 6.52, 12.34], [5.53, 1.3, 12.34], [1.84, 1.3, 12.34], [0.0, 7.82, 12.34], [3.69, 5.21, 12.34], [3.69, 2.21, 12.34], [0.0, 0.4, 12.34], [3.69, 8.22, 12.34], [0.0, 4.82, 12.34], [5.25, 0.0, 13.9], [5.81, 2.61, 13.9], [1.56, 2.61, 13.9], [2.12, 0.0, 13.9], [3.69, 3.91, 14.18], [0.0, 9.13, 14.18], [3.69, 9.13, 14.18], [0.0, 3.91, 14.18], [2.12, 7.82, 14.46], [1.56, 5.21, 14.46], [5.81, 5.21, 14.46], [5.25, 7.82, 14.46], [1.84, 1.3, 16.03], [5.53, 1.3, 16.03], [1.84, 6.52, 16.03], [5.53, 6.52, 16.03], [3.69, 2.61, 16.03], [0.0, 0.0, 16.03], [0.0, 7.43, 16.03], [3.69, 5.61, 16.03], [0.0, 3.0, 16.03], [3.69, 10.03, 16.03], [1.56, 5.21, 17.59], [2.12, 7.82, 17.59], [5.25, 7.82, 17.59], [5.81, 5.21, 17.59], [0.0, 9.13, 17.87], [3.69, 3.91, 17.87], [0.0, 3.91, 17.87], [3.69, 9.13, 17.87], [5.81, 2.61, 18.15], [5.25, 0.0, 18.15], [2.12, 0.0, 18.15], [1.56, 2.61, 18.15], [5.51, 6.48, 19.63], [1.79, 6.49, 19.74], [5.55, 1.3, 19.67], [1.86, 1.34, 19.67], [7.34, 7.79, 19.65], [3.63, 5.19, 19.73], [3.71, 2.2, 19.7], [0.03, 0.39, 19.74], [3.71, 8.17, 19.73], [0.02, 4.77, 19.75], [5.24, 10.4, 21.19], [5.88, 2.55, 21.3], [1.61, 2.72, 21.26], [2.22, 0.06, 21.23], [3.81, 3.77, 21.47], [7.36, 9.16, 21.39], [3.7, 9.07, 21.54], [0.0, 3.96, 21.68], [1.98, 7.95, 21.78], [1.02, 5.63, 22.08], [5.68, 5.12, 21.77], [5.35, 7.79, 21.82], [1.89, 1.18, 23.14], [5.53, 1.18, 23.22], [1.87, 6.79, 23.59], [5.27, 6.42, 23.3], [3.69, 2.52, 23.45], [7.35, 10.32, 23.25], [7.23, 7.55, 24.46], [3.42, 5.27, 23.08], [0.07, 2.67, 23.51], [3.91, 9.91, 23.4], [1.16, 4.8, 25.08], [5.71, 3.66, 25.62], [3.51, 4.19, 24.96], [0.36, 3.0, 25.57], [5.54, 0.39, 25.55], [1.98, 0.07, 25.07], [4.12, 5.28, 39.4], [7.14, 2.67, 39.41], [6.7, 5.27, 38.36], [4.56, 2.67, 38.36], [1.95, 3.97, 38.18], [1.94, 6.58, 38.18], [0.17, 2.67, 36.74], [3.72, 5.28, 36.74], [2.91, 2.67, 35.42], [0.98, 5.28, 35.42], [5.63, 6.58, 35.44], [5.63, 3.98, 35.44], [3.79, 5.28, 34.04], [0.1, 2.67, 34.04], [6.59, 5.27, 32.65], [4.67, 2.67, 32.64], [1.95, 3.97, 32.65], [1.94, 6.58, 32.64], [0.04, 2.72, 31.28], [3.76, 5.19, 31.26], [2.91, 2.63, 29.96], [0.78, 5.3, 29.58], [5.63, 6.56, 30.16], [5.58, 3.97, 29.71], [4.55, 5.73, 27.87], [0.28, 2.66, 28.49], [6.78, 5.99, 25.95], [5.09, 2.04, 27.11], [2.6, 3.91, 27.64], [2.05, 6.51, 27.38], [4.12, 0.06, 39.4], [7.14, 7.88, 39.41], [6.7, 0.06, 38.36], [4.56, 7.88, 38.36], [1.95, 9.18, 38.18], [1.94, 1.36, 38.18], [0.17, 7.89, 36.74], [3.72, 0.06, 36.74], [2.91, 7.88, 35.42], [0.98, 0.06, 35.42], [5.63, 1.37, 35.44], [5.63, 9.19, 35.44], [3.79, 0.07, 34.04], [0.1, 7.88, 34.04], [6.59, 0.06, 32.65], [4.67, 7.89, 32.64], [1.95, 9.19, 32.65], [1.94, 1.36, 32.64], [0.18, 7.94, 31.22], [3.85, 0.06, 31.36], [3.07, 7.76, 29.65], [0.79, 0.03, 29.71], [5.63, 1.36, 29.9], [5.59, 9.17, 29.91], [3.6, 0.13, 28.65], [7.03, 7.65, 28.19], [0.02, 9.53, 25.34], [3.76, 9.43, 25.54], [1.73, 9.11, 27.57], [2.06, 1.4, 26.78]], "relaxed_positions_A": [[5.66, 2.61, 6.67], [1.72, 2.61, 6.67], [3.69, 3.91, 6.98], [7.37, 3.71, 6.93], [1.5, 5.18, 7.1], [5.88, 5.18, 7.1], [1.85, 1.31, 8.7], [5.52, 1.32, 8.7], [1.76, 6.42, 8.67], [5.62, 6.42, 8.67], [3.69, 2.79, 8.75], [7.37, 0.16, 8.79], [7.37, 7.39, 8.63], [3.69, 5.89, 8.33], [7.37, 2.98, 8.78], [3.69, 10.33, 8.62], [1.62, 5.19, 10.26], [2.15, 7.84, 10.08], [5.23, 7.84, 10.08], [5.76, 5.19, 10.26], [7.37, 9.18, 10.4], [3.69, 3.81, 10.65], [0.0, 3.9, 10.54], [3.69, 9.18, 10.36], [5.79, 2.62, 10.82], [5.26, 10.4, 10.82], [2.11, 10.4, 10.82], [1.59, 2.62, 10.82], [5.53, 6.52, 12.34], [1.84, 6.52, 12.34], [5.53, 1.3, 12.34], [1.84, 1.3, 12.34], [0.0, 7.82, 12.34], [3.69, 5.21, 12.34], [3.69, 2.21, 12.34], [0.0, 0.4, 12.34], [3.69, 8.22, 12.34], [0.0, 4.82, 12.34], [5.25, 0.0, 13.9], [5.81, 2.61, 13.9], [1.56, 2.61, 13.9], [2.12, 0.0, 13.9], [3.69, 3.91, 14.18], [0.0, 9.13, 14.18], [3.69, 9.13, 14.18], [0.0, 3.91, 14.18], [2.12, 7.82, 14.46], [1.56, 5.21, 14.46], [5.81, 5.21, 14.46], [5.25, 7.82, 14.46], [1.84, 1.3, 16.03], [5.53, 1.3, 16.03], [1.84, 6.52, 16.03], [5.53, 6.52, 16.03], [3.69, 2.61, 16.03], [0.0, 0.0, 16.03], [0.0, 7.43, 16.03], [3.69, 5.61, 16.03], [0.0, 3.0, 16.03], [3.69, 10.03, 16.03], [1.56, 5.21, 17.59], [2.12, 7.82, 17.59], [5.25, 7.82, 17.59], [5.81, 5.21, 17.59], [0.0, 9.13, 17.87], [3.69, 3.91, 17.87], [0.0, 3.91, 17.87], [3.69, 9.13, 17.87], [5.81, 2.61, 18.15], [5.25, 0.0, 18.15], [2.12, 0.0, 18.15], [1.56, 2.61, 18.15], [5.51, 6.48, 19.69], [1.77, 6.47, 19.84], [5.55, 1.3, 19.68], [1.86, 1.34, 19.69], [7.33, 7.8, 19.66], [3.64, 5.19, 19.73], [3.71, 2.17, 19.66], [0.03, 0.39, 19.74], [3.71, 8.21, 19.74], [0.01, 4.76, 19.75], [5.24, 10.41, 21.22], [5.87, 2.56, 21.28], [1.61, 2.73, 21.24], [2.2, 0.06, 21.26], [3.81, 3.75, 21.49], [7.36, 9.17, 21.45], [3.7, 9.09, 21.58], [0.01, 3.94, 21.7], [2.0, 7.95, 21.8], [1.05, 5.62, 22.03], [5.7, 5.12, 21.8], [5.33, 7.79, 21.84], [1.9, 1.16, 23.26], [5.54, 1.21, 23.29], [1.86, 6.77, 23.61], [5.27, 6.42, 23.33], [3.69, 2.55, 23.44], [7.35, 10.32, 23.31], [7.26, 7.52, 24.35], [3.43, 5.32, 23.06], [0.08, 2.72, 23.48], [3.89, 9.93, 23.43], [1.15, 4.87, 25.04], [5.68, 3.69, 25.56], [3.5, 4.21, 25.0], [0.42, 3.03, 25.6], [5.53, 0.35, 25.57], [1.95, -0.06, 25.14], [4.12, 5.39, 39.41], [7.14, 2.78, 39.42], [6.69, 5.39, 38.38], [4.56, 2.78, 38.38], [1.95, 4.08, 38.2], [1.94, 6.69, 38.2], [0.16, 2.79, 36.75], [3.72, 5.39, 36.75], [2.91, 2.78, 35.43], [0.97, 5.39, 35.43], [5.63, 6.7, 35.45], [5.63, 4.09, 35.45], [3.78, 5.4, 34.05], [0.1, 2.78, 34.05], [6.58, 5.39, 32.66], [4.67, 2.78, 32.66], [1.94, 4.09, 32.66], [1.94, 6.69, 32.65], [0.03, 2.87, 31.25], [3.8, 5.26, 31.3], [2.89, 2.71, 29.99], [0.78, 5.39, 29.6], [5.62, 6.65, 30.16], [5.53, 4.08, 29.58], [4.6, 6.04, 27.77], [0.32, 2.8, 28.41], [6.78, 5.95, 25.95], [5.15, 2.06, 27.08], [2.75, 4.06, 27.7], [2.05, 6.61, 27.4], [4.12, 0.17, 39.41], [7.14, 8.0, 39.42], [6.69, 0.17, 38.38], [4.56, 8.0, 38.38], [1.95, 9.3, 38.2], [1.94, 1.48, 38.2], [0.16, 8.0, 36.75], [3.72, 0.18, 36.75], [2.91, 8.0, 35.43], [0.97, 0.18, 35.43], [5.63, 1.48, 35.45], [5.63, 9.3, 35.45], [3.78, 0.18, 34.05], [0.1, 8.0, 34.05], [6.58, 0.17, 32.66], [4.67, 8.0, 32.66], [1.94, 9.3, 32.66], [1.94, 1.48, 32.65], [0.16, 8.06, 31.21], [3.89, 0.16, 31.37], [3.0, 7.89, 29.72], [0.78, 0.12, 29.74], [5.65, 1.47, 29.88], [5.57, 9.25, 29.83], [3.59, 0.23, 28.67], [7.0, 7.7, 28.1], [-0.01, 9.47, 25.39], [3.77, 9.36, 25.58], [1.74, 9.22, 27.61], [2.25, 1.54, 26.72]], "largest_force_eV_per_A": 0.045}, "notes_on_the_results": {"warnings": ["Gd₂Sn₂O₇'s bare levels, and so the dipole, are those of its partly filled plane, and may be far from a real surface's. So may the line-up, where the crystals hardly bond.", "The joined cell has rearranged, moving an atom of O in Gd₂Sn₂O₇ by 2.7 Å and an atom of Y in YPt₂ by 2.2 Å, and another search could end elsewhere.", "The crystals have begun to react or mix, and the values include that. These atoms have lost at least half of their shortest bonds to their own crystal, and are bonded to the other: 3 O of Gd₂Sn₂O₇ (from Sn to Y) and 1 Y of YPt₂ (from Pt to O)."]}, "run_times": ["structure search with the learned potential PET-MAD and D3 (170 atoms): 729 s on 16 vCPUs (AMD EPYC).", "r²SCAN+rVV10 potentials and edges of a bulk crystal in our DFT code (22 atoms): 8 s on 16 vCPUs (AMD EPYC).", "HSE06 band edges of a bulk crystal in our DFT code (22 atoms): 67 s on 60 vCPUs (AMD EPYC).", "r²SCAN+rVV10 relaxation of a slab in our DFT code, 9 runs (110 to 170 atoms): 518 to 4,791 s each on 16 vCPUs (Intel Xeon).", "r²SCAN+rVV10 single point of a slab in our DFT code, 3 runs (170 atoms): 457 to 1,495 s each on 60 vCPUs (AMD EPYC, Intel Xeon).", "r²SCAN+rVV10 single point of a slab in our DFT code (110 atoms): 408 s on 16 vCPUs (Intel Xeon).", "r²SCAN+rVV10 relaxation of a slab in our DFT code, 3 runs (60 atoms): 92 to 179 s each on 16 vCPUs (Intel Xeon).", "r²SCAN+rVV10 single point of a slab in our DFT code, 3 runs (60 atoms): 86 to 122 s each on 16 vCPUs (Intel Xeon)."]}